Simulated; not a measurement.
{"formula": "Ba4Pt5P5", "space_group": "Cmcm", "property": "orbital make-up of the electronic states", "method": {"name": "r²SCAN, with Löwdin's projections of the states", "program": "our DFT code", "known_error": "In our tests on 61 crystals, our DFT code and VASP agreed within 0.05 eV on a centre and 1 point on a share nine times in ten, but another choice of orbitals often changes a share by 10 to 60% of itself, and typically moves a centre by 0.1 eV, or by 0.3 for an early metal's d and 0.7 for a metal's p."}, "notes": ["Our DFT code projects the states on free atoms' orbitals, made orthogonal by Löwdin's method, and our own script averages over energy, so counts and shares are approximate.", "A shell's centre is the mean energy of the middle 80% of its filled states, over all its element's atoms, and its marks are the means around their 10% and 90% points. Its count includes its share of the bonds, so a formally empty shell has one too.", "Energies are from the Fermi level, and states are counted down to −12 eV, or −17 for Ba 5p and P 3p. A shell may have gaps between its marks, so its centre is a mean and needn't be a level. Weight in a distant band can pull a mark far out, and the centre too.", "Densities of states are of both spins, and are converged to about 5%, except beside narrow peaks and in dips. Those at the Fermi level are averaged over about 0.1 eV, so beside a steep edge they take in its tail.", "The rest of the states lies in shells that aren't named, such as most elements' outer s, or in no orbital, as between the atoms. Most metals' empty p shells aren't projected on, so their neighbours' counts and shares take in part of that weight.", "The empty d shell of Ba is projected on for the shares, and not for the counts.", "The d shell of Ba is wide enough to take in part of the neighbours' states, so its weight at the Fermi level can be too high.", "These states are calculated without spin–orbit coupling, which would split Ba 5p and Pt 5d."], "values": {"filled_shells": {"Ba 5p": {"electrons_per_atom": 6.0, "centre_eV": -13.17, "lower_mark_eV": -13.7, "upper_mark_eV": -11.5}, "Pt 5d": {"electrons_per_atom": 9.1, "centre_eV": -3.25, "lower_mark_eV": -5.2, "upper_mark_eV": -1.4}, "P 3p": {"electrons_per_atom": 4.0, "centre_eV": -3.63, "lower_mark_eV": -7.0, "upper_mark_eV": -0.6}}, "states_at_the_fermi_level_per_eV_per_atom": 0.36, "mean_states_per_eV_per_atom_in_ranges_from_the_fermi_level": {"−1.5 to 0 eV": 0.57, "−0.3 to 0 eV": 0.44, "0 to 0.3 eV": 0.3, "0 to 1.5 eV": 0.33}, "shares_at_the_fermi_level_percent": {"P 3p": 41, "Pt 5d": 30, "Ba 5d": 20, "the rest": 10}, "states_at_the_fermi_level_per_eV_per_atom_of_its_element": {"Ba 5d": 0.24, "Pt 5d": 0.3, "P 3p": 0.41}}, "structure": {"cell": {"a": 4.193, "b": 31.746, "c": 9.313}, "sites": [["Ba", "8f", 0, 0.1931, 0.0043], ["Ba", "8f", 0, 0.4214, -0.0016], ["Pt", "4a", 0, 0, 0], ["Pt", "4c", 0, 0.1173, 0.25], ["Pt", "4c", 0, 0.4995, 0.25], ["Pt", "4c", 0, 0.734, 0.25], ["Pt", "4c", 0, 0.8812, 0.25], ["P", "4c", 0, 0.0417, 0.25], ["P", "4c", 0, 0.2701, 0.25], ["P", "4c", 0, 0.3451, 0.25], ["P", "4c", 0, 0.6563, 0.25], ["P", "4c", 0, 0.957, 0.25]], "relaxed_in": "r²SCAN", "starting_structure": "a guess, made by putting other elements into a known structure and scaling its cell"}, "ground_state": {"method": "r²SCAN", "program": "our DFT code", "energy_above_hull_meV_per_atom": 123, "magnetic_order": "none"}, "notes_on_the_results": {"notes": ["Within 1.5 eV of the Fermi level the density of states, per eV and atom and averaged over about 0.1 eV, is highest (0.72) at −0.40 eV. Within 1.5 eV of the Fermi level it is lowest (0.15) at +0.60 eV."]}, "run_times": {"this_property": ["Our DFT code, r²SCAN single point with density of states, 2 runs (28 atoms, 324 k-points, 1,792-point k-mesh for the density of states): 13 to 15 min each on 16 vCPUs (Intel Xeon).", "Of these, the runs added for the analysis of the shells (methods run: r²SCAN) used 3.4 vCPU-hours.", "Of these, the runs added for the analysis of the Fermi level (methods run: r²SCAN) used 4.0 vCPU-hours.", "A calculation may also rest on runs that weren't added for it."]}}